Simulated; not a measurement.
{"formula": "Ba2Ag3InGe4", "space_group": "P-4m2", "property": "orbital make-up of the electronic states", "method": {"name": "r²SCAN, with Löwdin's projections of the states", "program": "our DFT code", "known_error": "In our tests on 61 crystals, our DFT code and VASP agreed within 0.05 eV on a centre and 1 point on a share nine times in ten, but another choice of orbitals often changes a share by 10 to 60% of itself, and typically moves a centre by 0.1 eV, or by 0.3 for an early metal's d and 0.7 for a metal's p."}, "notes": ["Our DFT code projects the states on free atoms' orbitals, made orthogonal by Löwdin's method, and our own script averages over energy, so counts and shares are approximate.", "A shell's centre is the mean energy of the middle 80% of its filled states, over all its element's atoms, and its marks are the means around their 10% and 90% points. Its count includes its share of the bonds, so a formally empty shell has one too.", "Energies are from the Fermi level, and states are counted down to −12 eV, or −17 for Ba 5p, In 5s, In 5p, Ge 4s and Ge 4p. A shell may have gaps between its marks, so its centre is a mean and needn't be a level. Weight in a distant band can pull a mark far out, and the centre too.", "Densities of states are of both spins, and are converged to about 5%, except beside narrow peaks and in dips. Those at the Fermi level are averaged over about 0.1 eV, so beside a steep edge they take in its tail.", "The rest of the states lies in shells that aren't named, such as most elements' outer s, or in no orbital, as between the atoms. Most metals' empty p shells aren't projected on, so their neighbours' counts and shares take in part of that weight.", "The empty d shell of Ba is projected on for the shares, and not for the counts.", "The d shell of Ba is wide enough to take in part of the neighbours' states, so its weight at the Fermi level can be too high.", "These states are calculated without spin–orbit coupling, which would split Ba 5p and In 5p."], "structure": {"cell": {"a": 4.579, "c": 11.324}, "sites": [["Ba", "2g", 0, 0.5, 0.2577], ["Ag", "1a", 0, 0, 0], ["Ag", "2g", 0, 0.5, 0.6238], ["In", "1b", 0.5, 0.5, 0], ["Ge", "1c", 0.5, 0.5, 0.5], ["Ge", "1d", 0, 0, 0.5], ["Ge", "2g", 0, 0.5, 0.8587]], "relaxed_in": "r²SCAN", "starting_structure": "a guess, made by putting other elements into a known structure and scaling its cell"}, "values": {"filled_shells": {"Ba 5p": {"electrons_per_atom": 6.0, "centre_eV": -13.54, "lower_mark_eV": -13.7, "upper_mark_eV": -12.7}, "Ag 4d": {"electrons_per_atom": 9.8, "centre_eV": -5.06, "lower_mark_eV": -5.8, "upper_mark_eV": -4.0}, "In 5s": {"electrons_per_atom": 1.1, "centre_eV": -6.07, "lower_mark_eV": -9.6, "upper_mark_eV": -2.8}, "In 5p": {"electrons_per_atom": 2.1, "centre_eV": -3.95, "lower_mark_eV": -9.4, "upper_mark_eV": -1.0}, "Ge 4s": {"electrons_per_atom": 1.6, "centre_eV": -8.17, "lower_mark_eV": -9.9, "upper_mark_eV": -3.0}, "Ge 4p": {"electrons_per_atom": 3.3, "centre_eV": -2.44, "lower_mark_eV": -6.3, "upper_mark_eV": -0.5}}, "states_at_the_fermi_level_per_eV_per_atom": 0.35, "mean_states_per_eV_per_atom_in_ranges_from_the_fermi_level": {"−1.5 to 0 eV": 0.5, "−0.3 to 0 eV": 0.4, "0 to 0.3 eV": 0.38, "0 to 1.5 eV": 0.25}, "shares_at_the_fermi_level_percent": {"Ge 4p": 59, "Ba 5d": 19, "Ag 4d": 8, "Ge 4s": 3, "In 5p": 3, "In 5s": 1, "the rest": 7}, "states_at_the_fermi_level_per_eV_per_atom_of_its_element": {"Ba 5d": 0.33, "Ag 4d": 0.094, "In 5s": 0.036, "In 5p": 0.11, "Ge 4s": 0.03, "Ge 4p": 0.52}}, "ground_state": {"method": "r²SCAN", "program": "our DFT code", "energy_above_hull_meV_per_atom": 53, "magnetic_order": "none"}, "notes_on_the_results": {"notes": ["Within 1.5 eV of the Fermi level the density of states, per eV and atom and averaged over about 0.1 eV, is highest (0.65) at −1.15 eV. It stays above half of that from −2.78 to +0.33 eV, which reaches beyond those 1.5 eV. Within 1.5 eV of the Fermi level it is lowest (0.13) at +1.25 eV."]}, "run_times": {"this_property": ["Our DFT code, r²SCAN single point with density of states, 2 runs (10 atoms, 256 k-points, 1,176-point k-mesh for the density of states): 41 to 54 s each on 16 vCPUs (AMD EPYC).", "Of these, the runs added for the analysis of the shells (methods run: r²SCAN) used 14 vCPU-minutes.", "Of these, the runs added for the analysis of the Fermi level (methods run: r²SCAN) used 11 vCPU-minutes.", "A calculation may also rest on runs that weren't added for it."]}}